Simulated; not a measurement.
{"material": "P4/mcc TaTe₄(100) on C2/c SrSiO₃(10-1)", "family": "metals on semiconductors and insulators", "design": {"substrate": "SrSiO3", "film": "TaTe4", "fit": 1}, "method": "One abrupt interface between two stoichiometric slabs in vacuum, at 0 K, with the film strained to the substrate. Indices are on the axes of each space group's standard setting. Each crystal was relaxed beforehand in r²SCAN+rVV10 in VASP. The learned potential PET-MAD ranked its faces and endings, and with D3 chose the arrangement, and but for magnetic metals and some other magnets set the film's thinning and inner displacements and each slab's far face, which DFT holds as they are. r²SCAN+rVV10 in our DFT code (PAW, 480 eV, dipole correction) relaxed up to 6 Å on each side of the interface, and the same atoms of each slab alone, for up to three pairs of endings. The values are those of the pair with the highest work of separation less the cost of its two cuts, which is the potential's less what the bare slabs gain in DFT. Band edges are those of the unstrained bulk crystals in HSE06, plus any spin–orbit shift from r²SCAN in VASP, lined up by the atoms' potentials in each slab's middle, and followed to the interface along any field there.", "check_against_measurements": {"summary": "The barriers were compared with published measurements on 249 pairs, whatever face was measured and with a pair's two barriers related by its measured gap, and were 0.45 eV off for electrons and 0.53 for holes (root mean square), with the largest misses on wide gaps. Their differences between two substrates under one metal beat predicting none, though for electrons only narrowly without the gaps of over 5 eV, but those between two metals on one substrate didn't: they were 0.44 eV off against 0.38, though 70% of those measured at 0.2 eV or more had the right sign. The works were compared with those of 62 pairs, mostly from liquid drops on ceramics or glass and then raised by 28% (the median by which the solid metals' calculated surface energies exceed their liquids' measured surface tensions), and were 0.76 J/m² too high on average, most of all on nitrides, SiC and diamond, and their differences were worse than predicting none (1.04 against 0.54 J/m²). The dipole is unchecked. Where two metals' barriers were calculated to differ by 0.65 eV or more, the measured difference was typically a third of that, so a ranking of metals is the calculation's, and may not hold in real contacts. The 25 electron barriers that were calculated at 0.6 eV or less, with 1.5 eV or more for holes, were 0.5 eV too low on average. About a fifth of the library was added after this comparison: most of its magnets, ordered alloys and semimetals, every crystal of over 24 atoms, and those with Pr, Nd or a noble gas. Eleven electron barriers with those metals, seven of them Cr's, were then 0.77 eV off, or 0.43 without Cr on BN, which was 2.2 eV too low. Three more were stopped unfinished.", "properties": {"electron barrier": {"bar": "missed, with an error in a change of substrate of 0.63 eV, against a bar of 0.40 and 1.31 for predicting no change", "least_change_taken_as_resolved": "0.65 eV"}, "hole barrier": {"bar": "missed, with an error in a change of substrate of 0.80 eV, against a bar of 0.40 and 1.71 for predicting no change", "least_change_taken_as_resolved": "0.8 eV"}}, "failed": {"a barrier's change between two metals on one substrate": "an error of 0.44 eV, against a bar of 0.40 and 0.38 for predicting no change", "work of separation": "an error in a change of 1.04 J/m², against a bar of 0.45 and 0.54 for predicting no change"}}, "known_limit": "Against measurements of liquid metals on crystals with a gap, this method's works of separation did worse than predicting no change. They are those of ideal, clean faces, and can be many times the measured ones, above all on diamond, SiC and nitrides.", "warnings": ["Only those faces of SrSiO₃ that have small cells were tried, so it may have one of lower energy.", "Nothing tests whether the two crystals would react, or whether this interface could be grown. Other faces, endings or oxygen contents can give very different values."], "substrate": {"formula": "SrSiO3", "space_group": "C2/c", "lattice_lengths_A": [12.29, 7.119, 10.878], "face": "(10-1)", "cells_in_the_ending": 1, "outer_planes_before_relaxing": "O₂, Sr₂ at 1.0 Å, Si₂O₂ at 1.5 Å, O₄ at 1.7 Å", "hse06_gap_eV": 6.46, "r2scan_rvv10_gap_without_spin_orbit_coupling_eV": 5.24, "spin_orbit_coupling_included": true, "bare_ionisation_energy_eV": 8.01, "bare_electron_affinity_eV": 1.55}, "film": {"formula": "TaTe4", "space_group": "P4/mcc", "lattice_lengths_A": [6.552, 6.552, 6.866], "face": "(100)", "cells_in_the_ending": 1, "outer_planes_before_relaxing": "Te₂, Te₂ at 1.2 Å, Ta₂ at 2.1 Å", "note": "The lattice lengths are the unstrained crystal's, and the bare levels the strained film's.", "bare_work_function_eV": 4.44}, "fit": "2 cells of TaTe₄(100) on 1 of SrSiO₃(10-1), with [001] along [010], in 93.2 Å² and 160 atoms; the film is strained by +3.7% and −0.1% in the plane and −0.1% along its normal", "values": {"electron_barrier_eV": 2.38, "hole_barrier_eV": 4.08, "work_of_separation_J_per_m2": 0.36, "shortest_distance_across_A": 2.37, "interface_dipole_eV": 0.51}, "standard_errors": {}, "definitions": {"electron_barrier_eV": "The substrate's conduction edge less the Fermi level.", "hole_barrier_eV": "The Fermi level less the substrate's valence edge.", "work_of_separation_J_per_m2": "The energy to part the interface into two relaxed slabs, with the film still strained.", "shortest_distance_across_A": "The shortest distance between an atom of the substrate and one of the film.", "interface_dipole_eV": "How far joining raises the film's levels against the substrate's, from where a common vacuum level puts them."}, "search": ["the learned potential PET-MAD, with D3's dispersion, relaxed 32 placings, and has a work of separation of 0.40 J/m² for this one", "SrSiO₃ ends, before relaxing and in one cell of its face, in O₂, Sr₂ at 1.0 Å, Si₂O₂ at 1.5 Å, O₄ at 1.7 Å", "TaTe₄ ends, before relaxing and in one cell of its face, in Te₂, Te₂ at 1.2 Å, Ta₂ at 2.1 Å"], "other_endings": [], "bonding": "shortest distance across 2.37 Å (Te–O, the film's atom first); contacts within 1.17 times their covalent radii and 0.7 Å of both atoms' shortest: Te–O 1.1 per nm² at 2.37 Å, Te–Sr 2.1 per nm² at 3.51–3.74 Å", "structure": {"cell_A": [[7.119, 0.0, 0.0], [0.0, 13.089, 0.0], [0.0, 0.0, 44.8]], "symbols": "O O Sr Sr Si Si O O O O O O Sr Sr Si Si O O O O O O O O Si Si Sr Sr O O O O Sr Sr Si Si O O O O O O Sr Sr Si Si O O O O O O O O Si Si Sr Sr O O O O Sr Sr Si Si O O O O O O Sr Sr Si Si O O O O O O O O Si Si Sr Sr O O O O Sr Sr Si Si O O O O O O Sr Sr Si Si O O O O O O O O Si Si Sr Sr O O Te Te Te Te Ta Ta Te Te Te Te Te Te Te Te Ta Ta Te Te Te Te Te Te Te Te Ta Ta Te Te Te Te Te Te Te Te Ta Ta Te Te Te Te", "substrate_atoms": 120, "positions_from_the_learned_potential_A": [[2.65, 4.01, 6.53], [0.9, 10.55, 6.53], [1.97, 8.63, 7.52], [1.6, 2.08, 7.52], [3.2, 4.84, 7.75], [0.36, 11.38, 7.74], [5.82, 11.33, 7.97], [4.86, 4.78, 7.97], [6.6, 2.72, 8.21], [4.08, 9.27, 8.21], [2.85, 6.38, 8.08], [0.72, 12.92, 8.07], [5.45, 0.61, 9.09], [5.22, 7.15, 9.09], [4.81, 10.46, 8.95], [5.87, 3.92, 8.95], [0.96, 10.53, 9.1], [2.6, 3.99, 9.1], [0.64, 8.01, 9.7], [2.92, 1.47, 9.7], [4.05, 11.57, 9.82], [6.63, 5.03, 9.82], [4.9, 3.1, 10.06], [5.78, 9.64, 10.06], [0.3, 9.5, 10.21], [3.26, 2.95, 10.22], [1.66, 5.89, 10.52], [1.9, 12.43, 10.52], [6.48, 0.15, 11.18], [4.2, 6.7, 11.18], [0.67, 10.09, 11.64], [2.89, 3.55, 11.64], [5.4, 4.48, 12.23], [5.28, 11.02, 12.23], [6.82, 0.88, 12.56], [3.86, 7.42, 12.56], [2.21, 7.3, 12.74], [1.35, 0.75, 12.74], [3.1, 11.91, 12.9], [0.46, 5.36, 12.9], [6.44, 2.38, 12.94], [4.24, 8.92, 12.94], [1.78, 9.74, 13.78], [1.78, 3.2, 13.78], [1.19, 6.47, 13.78], [2.37, 13.02, 13.78], [4.5, 6.47, 13.78], [6.18, 13.02, 13.78], [4.24, 4.02, 14.62], [6.44, 10.56, 14.62], [0.46, 7.58, 14.65], [3.1, 1.03, 14.65], [1.35, 12.19, 14.81], [2.21, 5.64, 14.81], [3.86, 5.52, 14.99], [6.82, 12.07, 14.99], [5.28, 1.92, 15.32], [5.4, 8.46, 15.32], [2.9, 9.34, 15.93], [0.66, 2.79, 15.93], [4.22, 6.25, 16.37], [6.46, 12.8, 16.37], [1.84, 0.58, 16.98], [1.72, 7.13, 16.98], [3.26, 10.07, 17.31], [0.3, 3.52, 17.31], [5.77, 3.4, 17.49], [4.91, 9.95, 17.49], [6.66, 8.01, 17.65], [4.02, 1.47, 17.65], [2.88, 11.57, 17.69], [0.68, 5.03, 17.69], [5.34, 5.85, 18.53], [5.34, 12.39, 18.53], [4.75, 2.57, 18.53], [5.93, 9.12, 18.53], [0.94, 2.57, 18.53], [2.62, 9.12, 18.53], [0.68, 0.12, 19.37], [2.88, 6.67, 19.37], [4.02, 3.68, 19.41], [6.66, 10.23, 19.41], [4.91, 8.29, 19.56], [5.77, 1.75, 19.56], [0.3, 1.62, 19.75], [3.26, 8.17, 19.75], [1.73, 11.13, 20.05], [1.84, 4.58, 20.04], [6.39, 5.48, 20.72], [4.27, 12.05, 20.71], [0.63, 2.34, 21.13], [2.92, 8.9, 21.12], [5.46, 9.7, 21.74], [5.22, 3.15, 21.75], [6.79, 6.1, 22.13], [3.89, 12.65, 22.14], [2.24, 12.49, 22.27], [1.32, 5.94, 22.25], [3.07, 4.01, 22.42], [0.49, 10.57, 22.45], [6.48, 7.58, 22.67], [4.21, 1.03, 22.69], [1.69, 1.87, 23.19], [1.88, 8.41, 23.18], [1.23, 11.68, 23.33], [2.35, 5.13, 23.3], [4.53, 11.59, 23.25], [6.16, 5.06, 23.27], [4.23, 9.18, 24.18], [6.45, 2.67, 24.29], [0.48, 12.86, 24.07], [3.11, 6.32, 24.01], [1.37, 4.26, 24.31], [2.22, 10.8, 24.33], [3.86, 10.7, 24.5], [6.85, 4.2, 24.53], [5.14, 7.04, 24.9], [5.57, 0.45, 24.94], [4.38, 11.47, 25.79], [6.41, 5.06, 25.81], [3.29, 10.7, 38.26], [6.85, 5.4, 38.27], [3.29, 6.86, 37.16], [6.85, 9.25, 37.16], [1.51, 4.78, 36.08], [5.08, 4.78, 36.08], [3.29, 9.2, 35.21], [6.85, 6.9, 35.21], [3.29, 5.8, 34.01], [6.85, 10.3, 34.0], [3.35, 10.42, 31.84], [6.81, 5.67, 31.84], [3.26, 7.05, 30.76], [6.89, 9.05, 30.78], [1.69, 4.91, 29.76], [4.8, 4.9, 29.77], [3.34, 9.2, 28.85], [6.82, 6.93, 28.84], [3.23, 5.57, 27.5], [6.94, 10.5, 27.52], [3.29, 4.15, 38.26], [6.85, 11.95, 38.27], [3.29, 0.31, 37.16], [6.85, 2.7, 37.16], [1.51, 11.32, 36.08], [5.08, 11.32, 36.08], [3.29, 2.66, 35.21], [6.85, 0.36, 35.21], [3.29, 12.34, 34.01], [6.85, 3.76, 34.0], [3.25, 3.82, 31.86], [6.9, 12.28, 31.88], [3.3, 0.28, 30.38], [6.84, 2.72, 30.36], [1.34, 11.2, 29.79], [5.37, 11.21, 29.79], [3.24, 2.88, 28.49], [6.93, 0.12, 28.46], [3.45, 12.22, 27.86], [6.75, 3.91, 27.84]], "relaxed_positions_A": [[2.65, 4.01, 6.53], [0.9, 10.55, 6.53], [1.97, 8.63, 7.52], [1.6, 2.08, 7.52], [3.2, 4.84, 7.75], [0.36, 11.38, 7.74], [5.82, 11.33, 7.97], [4.86, 4.78, 7.97], [6.6, 2.72, 8.21], [4.08, 9.27, 8.21], [2.85, 6.38, 8.08], [0.72, 12.92, 8.07], [5.45, 0.61, 9.09], [5.22, 7.15, 9.09], [4.81, 10.46, 8.95], [5.87, 3.92, 8.95], [0.96, 10.53, 9.1], [2.6, 3.99, 9.1], [0.64, 8.01, 9.7], [2.92, 1.47, 9.7], [4.05, 11.57, 9.82], [6.63, 5.03, 9.82], [4.9, 3.1, 10.06], [5.78, 9.64, 10.06], [0.3, 9.5, 10.21], [3.26, 2.95, 10.22], [1.66, 5.89, 10.52], [1.9, 12.43, 10.52], [6.48, 0.15, 11.18], [4.2, 6.7, 11.18], [0.67, 10.09, 11.64], [2.89, 3.55, 11.64], [5.4, 4.48, 12.23], [5.28, 11.02, 12.23], [6.82, 0.88, 12.56], [3.86, 7.42, 12.56], [2.21, 7.3, 12.74], [1.35, 0.75, 12.74], [3.1, 11.91, 12.9], [0.46, 5.36, 12.9], [6.44, 2.38, 12.94], [4.24, 8.92, 12.94], [1.78, 9.74, 13.78], [1.78, 3.2, 13.78], [1.19, 6.47, 13.78], [2.37, 13.02, 13.78], [4.5, 6.47, 13.78], [6.18, 13.02, 13.78], [4.24, 4.02, 14.62], [6.44, 10.56, 14.62], [0.46, 7.58, 14.65], [3.1, 1.03, 14.65], [1.35, 12.19, 14.81], [2.21, 5.64, 14.81], [3.86, 5.52, 14.99], [6.82, 12.07, 14.99], [5.28, 1.92, 15.32], [5.4, 8.46, 15.32], [2.9, 9.34, 15.93], [0.66, 2.79, 15.93], [4.22, 6.25, 16.37], [6.46, 12.8, 16.37], [1.84, 0.58, 16.98], [1.72, 7.13, 16.98], [3.26, 10.07, 17.31], [0.3, 3.52, 17.31], [5.77, 3.4, 17.49], [4.91, 9.95, 17.49], [6.66, 8.01, 17.65], [4.02, 1.47, 17.65], [2.88, 11.57, 17.69], [0.68, 5.03, 17.69], [5.34, 5.85, 18.53], [5.34, 12.39, 18.53], [4.75, 2.57, 18.53], [5.93, 9.12, 18.53], [0.94, 2.57, 18.53], [2.62, 9.12, 18.53], [0.68, 0.12, 19.37], [2.88, 6.67, 19.37], [4.02, 3.68, 19.41], [6.66, 10.23, 19.41], [4.91, 8.29, 19.56], [5.77, 1.75, 19.56], [0.3, 1.62, 19.75], [3.26, 8.17, 19.75], [1.73, 11.13, 20.08], [1.84, 4.58, 20.07], [6.41, 5.51, 20.69], [4.26, 12.08, 20.68], [0.65, 2.35, 21.12], [2.91, 8.9, 21.12], [5.45, 9.71, 21.76], [5.25, 3.17, 21.78], [6.8, 6.13, 22.1], [3.89, 12.68, 22.11], [2.24, 12.53, 22.24], [1.34, 5.98, 22.22], [3.08, 4.04, 22.38], [0.48, 10.61, 22.41], [6.49, 7.62, 22.62], [4.22, 1.07, 22.65], [1.71, 1.9, 23.22], [1.87, 8.44, 23.21], [1.22, 11.71, 23.3], [2.37, 5.17, 23.27], [4.52, 11.62, 23.21], [6.17, 5.1, 23.24], [4.22, 9.21, 24.15], [6.47, 2.71, 24.23], [0.46, 12.9, 24.03], [3.16, 6.36, 23.95], [1.38, 4.31, 24.28], [2.21, 10.84, 24.29], [3.86, 10.74, 24.47], [6.86, 4.24, 24.5], [5.16, 7.08, 24.93], [5.57, 0.5, 24.96], [4.37, 11.52, 25.75], [6.4, 5.08, 25.78], [3.28, 10.67, 38.25], [6.84, 5.38, 38.26], [3.27, 6.83, 37.15], [6.83, 9.22, 37.15], [1.5, 4.75, 36.07], [5.06, 4.75, 36.07], [3.28, 9.17, 35.2], [6.84, 6.88, 35.2], [3.28, 5.77, 33.99], [6.83, 10.27, 33.99], [3.32, 10.45, 31.73], [6.79, 5.59, 31.72], [3.24, 7.0, 30.72], [6.87, 9.05, 30.73], [1.7, 4.85, 29.69], [4.73, 4.85, 29.68], [3.32, 9.2, 28.83], [6.79, 6.87, 28.84], [3.2, 5.56, 27.42], [6.92, 10.46, 27.43], [3.28, 4.12, 38.25], [6.84, 11.92, 38.26], [3.27, 0.29, 37.15], [6.83, 2.68, 37.15], [1.5, 11.3, 36.07], [5.06, 11.3, 36.07], [3.28, 2.63, 35.2], [6.84, 0.33, 35.2], [3.28, 12.31, 33.99], [6.83, 3.73, 33.99], [3.23, 3.79, 31.81], [6.88, 12.25, 31.82], [3.26, 0.29, 30.34], [6.82, 2.67, 30.32], [1.28, 11.2, 29.7], [5.38, 11.2, 29.69], [3.22, 2.79, 28.43], [6.9, 0.18, 28.44], [3.41, 12.2, 27.83], [6.73, 3.89, 27.81]], "largest_force_eV_per_A": 0.054}, "run_times": ["structure search with the learned potential PET-MAD and D3 (160 atoms): 451 s on 16 vCPUs (Intel Xeon).", "r²SCAN+rVV10 potentials and edges of a bulk crystal in our DFT code (30 atoms): 16 s on 16 vCPUs (AMD EPYC).", "HSE06 band edges of a bulk crystal in our DFT code (30 atoms): 9 s on 60 vCPUs (AMD EPYC).", "r²SCAN+rVV10 relaxation of a slab in our DFT code, 3 runs (40 to 160 atoms): 31 to 653 s each on 16 vCPUs (AMD EPYC).", "r²SCAN+rVV10 single point of a slab in our DFT code (160 atoms): 270 s on 60 vCPUs (AMD EPYC).", "r²SCAN+rVV10 single point of a slab in our DFT code, 2 runs (40 to 120 atoms): 159 to 222 s each on 16 vCPUs (AMD EPYC, Intel Xeon)."]}